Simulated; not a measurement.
{"formula": "Na6Ca3P4S16", "space_group": "R3m", "property": "band gap", "method": {"name": "HSE06, without phonons or spin–orbit coupling, but for the values that name the coupling", "program": "dft", "known_error": "In our tests on 150 semiconductors to which it gave 1 to 4 eV, HSE06 missed the measured gap by 0.3 eV on average, and was up to about 1 eV too narrow in ionic ones."}, "notes": ["Coordinates of k are in the reciprocal axes of the conventional cell."], "structure": {"cell": {"a": 19.101, "c": 6.055}, "sites": [["Na", "18c", 0.0222, 0.2394, 0], ["Ca", "9b", 0.2489, 0.7511, 0.1278], ["P", "3a", 0, 0, 0.8534], ["P", "9b", 0.1608, 0.8392, 0.4354], ["S", "3a", 0, 0, 0.5092], ["S", "9b", 0.0995, 0.9005, 0.3703], ["S", "9b", 0.1722, 0.8278, 0.7689], ["S", "9b", 0.2738, 0.7262, 0.6126], ["S", "18c", 0.0995, 0.3717, 0.2894]], "relaxed_in": "r²SCAN", "starting_structure": "a guess, made by putting other elements into another crystal's structure, and relaxing or resizing it with learned potentials"}, "values": {"band_gap_eV": 3.45, "gap_type": "direct", "valence_top_at": "zone-boundary point k = (0, 1, 0.5)", "conduction_bottom_at": "zone-boundary point k = (0, 1, 0.5)", "least_direct_gap_eV": 3.45, "band_gap_with_spin_orbit_eV": 3.44}, "ground_state": {"method": "r²SCAN", "program": "dft", "energy_above_hull_meV_per_atom": 0, "band_gap_eV": 2.74, "magnetic_order": "none"}, "notes_on_the_results": {"notes": ["The gap with spin–orbit coupling is HSE06's, less the 0.01 eV that the coupling takes from the gap in r²SCAN on this structure."]}, "run_times": {"this_property": ["HSE06 single point with band energies (29 atoms, 16 k-points, bands at 1 k-point): 75 s on 16 vCPUs (Intel Xeon).", "r²SCAN+SOC single point with band energies (29 atoms, 16 k-points, with a search for the band edges over many further k-points): 2.8 min on 16 vCPUs (Intel Xeon).", "Together these used 64 vCPU-minutes.", "Of these, the runs added for a study of the band edges with spin–orbit coupling (methods run: r²SCAN+SOC) used 44 vCPU-minutes.", "A calculation may also rest on runs that weren't added for it."]}}